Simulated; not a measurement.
{"subject": "Diffusion of H along the coincidence interface of Mo(110) with Ru(0001)", "series": ["Solutes and the host's own atoms diffusing along the coincidence interface of Mo(110) with Ru(0001), in which the moving element changes", "Diffusion of H along interfaces of Mo (bcc), in which the liner or cap changes"], "method": "Plane-wave PAW r²SCAN, at a cutoff of 510 eV, with no spin–orbit coupling, zero-point energy, tunnelling or entropy. The periodic cell has 154 sites and one defect, 9.5 Å from its images. Its size is fixed, as are the atoms at its second interface, 13.3 Å away through the Mo and 8.7 Å on the other side. The perfect crystal's cell has 128 sites, and meshes that are about as dense. A learned potential proposed the defect's forms and the hops between them, some of several atoms at once, from 4.5 Å into the Mo, where heights are negative, to 1.0 Å beyond the interface. The guest wasn't tried on the sites of the Ru or inside that, where it may lie lower. An optimiser of ours then relaxed on r²SCAN's forces the forms that might be lowest, and the forms and saddles of the lowest routes, aiming at 0.03 eV/Å, on 4 k-points and with a Gaussian smearing of 0.25 eV. Those runs had no spin. Hops in which atoms pass from site to site in a ring round the cell were left out. Each relaxed hop was traced from end to end, in steps that move no atom by more than about 0.7 Å, so a short one may have no points but its ends and its top. No frequencies were calculated. Each energy is a single point on 24 k-points, with a search for lower electronic states, extrapolated from a smearing of 0.15 eV. There the program solves a few k-points and interpolates to the rest, and the search's trials take a coarser mesh. The other methods are such single points on r²SCAN's deciding structures, on 24 k-points, scaled to their own volume of Mo: PBEsol (480 eV, lengths × 0.9932) and RPBE (480 eV, lengths × 1.008). Lengths, charges and moments are r²SCAN's. A route is a chain of hops that carries H on without end, at least partly along the named direction, and its migration barrier is its highest point over that defect's lowest form. Each activation energy counts from the lowest state in its own cell, so where the interface binds the mover it can have a higher one than the crystal and still carry more. An activation energy adds the cost of forming that defect from the lowest state of H in the same cell, with the host's atoms taken from or given to the perfect crystal. H was made to travel only as an interstitial.", "known_errors": "In random cases without a gap, a second search, twice as hard and on another potential, changed the easiest direction's value by 0.03 eV on average (2% of the mean value), and by over 0.1 eV in 4 of 32, and the other direction's by 0.02 eV on average (1% of the mean value), and by over 0.1 eV in 3 of 32. In tests, mostly of metals' grain boundaries, a new search in a cell of about twice the area changed the easiest direction's value by 0.15 eV on average (8% of the mean value), and by over 0.1 eV in 7 of 12, and the other direction's by 0.13 eV on average (6% of the mean value), and by over 0.1 eV in 3 of 11. One ordered boundary or interface at 0 K isn't a real one, which is more disordered and has many routes.", "lab_check": "This sort missed its lab check, of activation energies along wires' interfaces. Differences between liners or caps were off by 0.39 eV, or 128% of their measured size. Real liners and caps are often amorphous, and ours are crystals.", "clean_interface": {"method": "r²SCAN", "surface_cells_of_wire_and_partner": [15, 16], "angle_between_their_shortest_lattice_vectors_deg": 24.7, "wire_strain_percent": 0, "partner_principal_strains_percent": [3.0, 0.9], "wire_thickness_A": 13.3, "partner_thickness_A": 8.6, "wire_atoms_in_a_full_layer": 15, "wire_atoms_added_at_the_interface": 0, "wires_outer_layers": [{"atoms": 15, "spacing_from_the_partners_first_layer_A": 2.27}], "pairs_across_the_interface": {"Mo-Ru": {"shortest_A": 2.43, "within_3.6_A": {"pairs_per_nm2": 51.3, "mean_A": 2.94}}}, "work_of_separation_J_m2": 4.95, "work_of_parting_one_layer_within_the_wire_J_m2": 5.99, "found_by": "learned potentials' searches over translations and the number of the wire's atoms, with the lowest forms relaxed in r²SCAN. The orientation and termination were chosen, and the interface was kept sharp."}, "in_the_perfect_crystal": [{"defect": "H on a site", "searched": {"PET-MAD": {"starts": 5, "forms": 1}, "r²SCAN": {"forms": 1}}, "forms": [{"form": "A", "H": {"neighbours_A": {"Mo": [1.88, 2.21, 2.23, 2.26, 2.28]}, "next_atom_beyond_those_A": 3.34, "Voronoi_volume_A3": 13.6, "from_the_nearest_Mo_site_A": 1.26, "Bader_charge_e": -0.41}, "over_the_lowest_form_eV": {"r²SCAN": 0.0}}], "lowest_form_over_the_lowest_state_of_H_here_eV": {"r²SCAN": 2.03, "PBEsol": 1.92, "RPBE": 1.8}}, {"defect": "H as an interstitial", "searched": {"PET-MAD": {"starts": 18, "forms": 1, "paths": 12}, "r²SCAN": {"forms": 1, "paths": 2, "further_tops_looked_at": 1}}, "forms": [{"form": "A", "H": {"neighbours_A": {"Mo": [1.83, 1.83, 1.83, 1.83]}, "next_atom_beyond_those_A": 2.85, "Voronoi_volume_A3": 8.8, "Bader_charge_e": -0.56}, "over_the_lowest_form_eV": {"r²SCAN": 0.0}}], "lowest_form_over_the_lowest_state_of_H_here_eV": {"r²SCAN": 0.0, "PBEsol": 0.0, "RPBE": 0.0}, "main_hops": [{"hop": 1, "between_forms": ["A", "A"], "atoms_that_move_A": [["H", 1.11]], "H_at_the_top": {"neighbours_A": {"Mo": [1.77, 1.77, 1.82]}, "next_atom_beyond_those_A": 2.28, "Voronoi_volume_A3": 8.8, "Bader_charge_e": -0.54}, "top_over_its_two_ends_eV": {"r²SCAN": [0.17, 0.17]}, "top_over_the_lowest_form_eV": {"r²SCAN": 0.17}}], "lowest_route_in_any_direction": {"hops_in_a_repeat": 3, "repeat_A": 2.74, "highest_hop": 1, "migration_barrier_eV": {"r²SCAN": 0.17, "PBEsol": 0.16, "RPBE": 0.16}}}], "at_the_interface": [{"defect": "H on a site", "searched": {"PET-MAD": {"starts": 34, "forms": 21}, "r²SCAN": {"forms": 4}}, "forms": [{"form": "A", "H": {"height_A": -1.89, "neighbours_A": {"Mo": [1.9, 2.07, 2.1, 2.36, 2.4]}, "next_atom_beyond_those_A": 3.08, "Voronoi_volume_A3": 13.0, "from_the_nearest_Mo_site_A": 1.4, "Bader_charge_e": -0.43}, "over_the_lowest_form_eV": {"r²SCAN": 0.0}}, {"form": "B", "H": {"height_A": -1.44, "neighbours_A": {"Mo": [1.9, 1.95, 2.1, 2.42]}, "next_atom_beyond_those_A": 2.95, "Voronoi_volume_A3": 13.4, "from_the_nearest_Mo_site_A": 1.19, "Bader_charge_e": -0.42}, "over_the_lowest_form_eV": {"r²SCAN": 0.01}}], "lowest_form_over_the_lowest_state_of_H_here_eV": {"r²SCAN": 1.5, "PBEsol": 1.52, "RPBE": 1.31}}, {"defect": "H as an interstitial", "searched": {"PET-MAD": {"starts": 220, "forms": 108, "paths": 1155}, "r²SCAN": {"forms": 24, "paths": 23, "further_tops_looked_at": 33}}, "forms": [{"form": "A", "H": {"height_A": 0.16, "neighbours_A": {"Ru": [1.87, 1.96, 1.98], "Mo": [2.02, 2.08, 2.35]}, "next_atom_beyond_those_A": 3.25, "Voronoi_volume_A3": 8.7, "Bader_charge_e": -0.34}, "over_the_lowest_form_eV": {"r²SCAN": 0.0}}, {"form": "B", "H": {"height_A": 0.1, "neighbours_A": {"Ru": [1.84, 1.99, 2.13], "Mo": [2.05, 2.1, 2.2]}, "next_atom_beyond_those_A": 2.97, "Voronoi_volume_A3": 8.8, "Bader_charge_e": -0.34}, "over_the_lowest_form_eV": {"r²SCAN": 0.01}}, {"form": "C", "H": {"height_A": -0.07, "neighbours_A": {"Ru": [1.83, 1.97], "Mo": [1.99, 2.03, 2.09]}, "next_atom_beyond_those_A": 2.5, "Voronoi_volume_A3": 8.7, "Bader_charge_e": -0.35}, "over_the_lowest_form_eV": {"r²SCAN": 0.03}}, {"form": "D", "H": {"height_A": 0.03, "neighbours_A": {"Ru": [1.84, 1.94, 2.18], "Mo": [2.05, 2.06, 2.18]}, "next_atom_beyond_those_A": 3.09, "Voronoi_volume_A3": 8.7, "Bader_charge_e": -0.32}, "over_the_lowest_form_eV": {"r²SCAN": 0.04}}, {"form": "E", "H": {"height_A": -0.06, "neighbours_A": {"Ru": [1.85, 1.91], "Mo": [2.01, 2.01, 2.05]}, "next_atom_beyond_those_A": 2.51, "Voronoi_volume_A3": 8.7, "Bader_charge_e": -0.36}, "over_the_lowest_form_eV": {"r²SCAN": 0.07}}, {"form": "F", "H": {"height_A": -0.03, "neighbours_A": {"Ru": [1.86, 1.89, 2.35], "Mo": [2.01, 2.05, 2.13]}, "next_atom_beyond_those_A": 3.0, "Voronoi_volume_A3": 8.7, "Bader_charge_e": -0.33}, "over_the_lowest_form_eV": {"r²SCAN": 0.07}}, {"form": "G", "H": {"height_A": 0.66, "neighbours_A": {"Ru": [1.74, 1.75, 1.78], "Mo": [1.9]}, "next_atom_beyond_those_A": 2.63, "Voronoi_volume_A3": 8.8, "Bader_charge_e": -0.33}, "over_the_lowest_form_eV": {"r²SCAN": 0.26}}], "lowest_form_over_the_lowest_state_of_H_here_eV": {"r²SCAN": 0.0, "PBEsol": 0.0, "RPBE": 0.0}, "main_hops": [{"hop": 1, "between_forms": ["B", "E"], "atoms_that_move_A": [["H", 1.89]], "H_at_the_top": {"height_A": 0.15, "neighbours_A": {"Ru": [1.78, 1.81], "Mo": [1.94, 1.97]}, "next_atom_beyond_those_A": 2.42, "Voronoi_volume_A3": 8.8, "Bader_charge_e": -0.31}, "top_over_its_two_ends_eV": {"r²SCAN": [0.16, 0.1]}, "top_over_the_lowest_form_eV": {"r²SCAN": 0.17}}, {"hop": 2, "between_forms": ["F", "E"], "atoms_that_move_A": [["H", 1.86]], "H_at_the_top": {"height_A": 0.2, "neighbours_A": {"Ru": [1.76, 1.86, 2.11], "Mo": [1.87, 2.16]}, "next_atom_beyond_those_A": 2.78, "Voronoi_volume_A3": 8.8, "Bader_charge_e": -0.32}, "top_over_its_two_ends_eV": {"r²SCAN": [0.22, 0.22]}, "top_over_the_lowest_form_eV": {"r²SCAN": 0.3}}, {"hop": 3, "between_forms": ["B", "G"], "atoms_that_move_A": [["H", 1.5]], "H_at_the_top": {"height_A": 0.42, "neighbours_A": {"Ru": [1.7, 1.7], "Mo": [1.84]}, "next_atom_beyond_those_A": 2.24, "Voronoi_volume_A3": 9.0, "Bader_charge_e": -0.31}, "top_over_its_two_ends_eV": {"r²SCAN": [0.36, 0.12]}, "top_over_the_lowest_form_eV": {"r²SCAN": 0.37}}, {"hop": 4, "between_forms": ["C", "G"], "atoms_that_move_A": [["H", 2.02]], "H_at_the_top": {"height_A": 1.77, "neighbours_A": {"Ru": [1.69, 1.71, 1.73]}, "next_atom_beyond_those_A": 2.27, "Voronoi_volume_A3": 8.5, "Bader_charge_e": -0.25}, "top_over_its_two_ends_eV": {"r²SCAN": [0.46, 0.23]}, "top_over_the_lowest_form_eV": {"r²SCAN": 0.48}}], "lowest_route_along_[-111]": {"hops_in_a_repeat": 10, "repeat_A": {"[-111]": 5.46, "[1-12]": 7.72}, "highest_hop": 4, "migration_barrier_eV": {"r²SCAN": 0.48, "PBEsol": 0.55, "RPBE": 0.46}}, "lowest_route_along_[1-12]": {"hops_in_a_repeat": 10, "repeat_A": {"[-111]": 5.46, "[1-12]": 7.72}, "highest_hop": 4, "migration_barrier_eV": {"r²SCAN": 0.48, "PBEsol": 0.55, "RPBE": 0.46}}}], "result": {"in the perfect crystal": {"carried_in_r²SCAN_by": "H as an interstitial", "activation_energy_eV": {"r²SCAN": 0.17, "PBEsol": 0.16, "RPBE": 0.16}}, "along [-111]": {"carried_in_r²SCAN_by": "H as an interstitial", "activation_energy_eV": {"r²SCAN": 0.48, "PBEsol": 0.55, "RPBE": 0.46}}, "along [1-12]": {"carried_in_r²SCAN_by": "H as an interstitial", "activation_energy_eV": {"r²SCAN": 0.48, "PBEsol": 0.55, "RPBE": 0.46}}, "segregation_energy_eV_negative_if_bound": {"r²SCAN": -0.51, "PBEsol": -0.55, "RPBE": -0.48}, "easiest_top_over_the_lowest_state_in_the_perfect_crystal_eV": {"r²SCAN": -0.02, "PBEsol": 0.0, "RPBE": -0.01}, "easiest_direction_less_the_perfect_crystal_eV": {"r²SCAN": 0.31, "PBEsol": 0.39, "RPBE": 0.3}, "agreement": "The methods agree on the sign. In r²SCAN, PBEsol and RPBE the activation energy is higher along the interface. They span 0.09 eV, or 23% of the largest.", "with_the_segregation_energy_counted": {"about": "That difference plus the segregation energy is the change in the activation energy of the flux of H, while it's dilute and in equilibrium with the perfect crystal. A strongly bound one soon fills its sites, and then gains less.", "easiest_direction_less_the_perfect_crystal_eV": {"r²SCAN": -0.19, "PBEsol": -0.17, "RPBE": -0.17}, "agreement": "The methods agree on the sign. In r²SCAN, PBEsol and RPBE that flux has a lower activation energy along the interface. They span 0.02 eV, or 11% of the largest."}, "log10_rates": {"about": "The common logarithm of (kT/h) exp(−E/kT), per second, with that activation energy as E. The prefactor is assumed, and entropies and correlation are left out, so it may be off by a few powers of ten.", "at_100_C": {"easiest direction": {"r²SCAN": 6.4, "PBEsol": 5.5, "RPBE": 6.7, "spread": 1.2}, "perfect crystal": {"r²SCAN": 10.6, "PBEsol": 10.7, "RPBE": 10.7, "spread": 0.1}}, "at_400_C": {"easiest direction": {"r²SCAN": 9.6, "PBEsol": 9.0, "RPBE": 9.7, "spread": 0.7}, "perfect crystal": {"r²SCAN": 11.9, "PBEsol": 11.9, "RPBE": 11.9, "spread": 0.0}}}}, "structures": {"of": "H as an interstitial, at the interface, relaxed in r²SCAN", "cell_A": [[-5.4571, -7.7175, 0.0], [11.8238, -2.5725, 0.0], [-0.0549, -0.0776, 21.9907]], "interface_at_z_A": 11.0, "symbols": "Mo Mo Mo Mo Mo Mo Mo Mo Mo Mo Mo Mo Mo Mo Mo Ru Ru Ru Ru Ru Ru Ru Ru Ru Ru Ru Ru Ru Ru Ru Ru Mo Mo Mo Mo Mo Mo Mo Mo Mo Mo Mo Mo Mo Mo Mo Mo Mo Mo Mo Mo Mo Mo Mo Mo Mo Mo Mo Mo Mo Mo Mo Mo Mo Mo Mo Mo Mo Mo Mo Mo Mo Mo Mo Mo Mo Mo Mo Mo Mo Mo Mo Mo Mo Mo Mo Mo Mo Mo Mo Mo Mo Mo Mo Mo Mo Mo Mo Mo Mo Mo Mo Mo Mo Mo Mo Ru Ru Ru Ru Ru Ru Ru Ru Ru Ru Ru Ru Ru Ru Ru Ru Ru Ru Ru Ru Ru Ru Ru Ru Ru Ru Ru Ru Ru Ru Ru Ru Ru Ru Ru Ru Ru Ru Ru Ru Ru Ru Ru Ru Ru Ru Ru Ru H", "lowest_form_A": [[-9.6, 2.37, 20.7], [1.36, 2.37, 20.7], [-6.78, 2.48, 20.73], [-7.78, 4.97, 20.73], [3.18, 4.98, 20.74], [-4.1, 2.36, 20.73], [-5.05, 4.92, 20.72], [-5.85, 7.53, 20.72], [4.89, 7.47, 20.71], [-1.38, 2.41, 20.74], [-2.33, 5.04, 20.72], [-3.19, 7.56, 20.73], [0.4, 4.86, 20.71], [-0.48, 7.5, 20.7], [2.23, 7.55, 20.7], [-4.12, 8.64, 18.44], [-11.72, 2.64, 18.4], [0.66, 8.27, 18.49], [-7.13, 1.98, 18.39], [-9.25, 3.71, 18.49], [0.15, 2.76, 18.44], [-2.31, 1.55, 18.52], [-4.58, 3.24, 18.42], [-6.79, 4.8, 18.42], [2.68, 3.8, 18.52], [-1.99, 4.21, 18.43], [-4.28, 6.01, 18.56], [-6.74, 7.57, 18.43], [3.0, 6.54, 18.44], [0.48, 5.59, 18.4], [-1.85, 7.04, 18.44], [-4.97, 8.9, 0.95], [0.48, 1.17, 0.95], [-2.24, 8.91, 0.95], [-8.61, 3.75, 0.94], [2.3, 3.74, 0.95], [-4.97, 1.18, 0.94], [-5.88, 3.76, 0.98], [-6.78, 6.32, 0.96], [4.12, 6.32, 0.96], [-2.25, 1.17, 0.96], [-3.16, 3.76, 0.96], [-4.06, 6.33, 0.97], [-0.43, 3.74, 0.96], [-1.33, 6.33, 0.95], [1.39, 6.32, 0.95], [-5.88, 7.62, 3.18], [5.03, 7.61, 3.17], [-3.15, 7.62, 3.18], [-9.52, 2.47, 3.18], [1.39, 2.46, 3.18], [-0.43, 7.61, 3.18], [-6.79, 2.47, 3.18], [-7.7, 5.04, 3.18], [3.21, 5.04, 3.18], [2.3, 7.61, 3.18], [-4.06, 2.47, 3.18], [-4.97, 5.04, 3.18], [-1.34, 2.47, 3.18], [-2.24, 5.04, 3.18], [0.48, 5.04, 3.17], [-6.79, 6.33, 5.41], [4.12, 6.33, 5.4], [-4.06, 6.34, 5.41], [-4.97, 8.9, 5.4], [0.48, 1.18, 5.4], [-1.34, 6.33, 5.4], [-2.24, 8.91, 5.41], [-8.61, 3.76, 5.4], [2.3, 3.76, 5.4], [1.39, 6.33, 5.4], [-4.97, 1.19, 5.4], [-5.88, 3.76, 5.4], [-2.24, 1.19, 5.4], [-3.15, 3.76, 5.41], [-0.43, 3.76, 5.4], [-7.7, 5.06, 7.62], [3.21, 5.04, 7.61], [-4.97, 5.06, 7.63], [-5.88, 7.62, 7.64], [5.02, 7.62, 7.62], [-2.24, 5.05, 7.64], [-3.15, 7.63, 7.64], [-9.53, 2.48, 7.62], [1.4, 2.47, 7.62], [0.48, 5.04, 7.62], [-0.43, 7.62, 7.63], [-6.79, 2.49, 7.6], [2.3, 7.62, 7.62], [-4.06, 2.48, 7.62], [-1.34, 2.48, 7.62], [-8.67, 3.78, 9.86], [2.34, 3.79, 9.86], [-5.91, 3.74, 9.82], [-6.74, 6.36, 9.87], [4.02, 6.32, 9.85], [-3.15, 3.82, 9.87], [-4.06, 6.33, 9.89], [-4.99, 8.88, 9.88], [0.48, 1.17, 9.83], [-0.4, 3.66, 9.85], [-1.36, 6.31, 9.88], [-2.23, 9.04, 9.81], [1.38, 6.32, 9.83], [-4.93, 1.14, 9.83], [-2.24, 1.23, 9.86], [-2.63, 8.36, 12.15], [-10.24, 2.45, 12.11], [2.28, 7.92, 12.02], [-5.54, 2.0, 12.15], [-7.66, 3.47, 12.14], [1.72, 2.52, 12.03], [-0.7, 1.41, 12.15], [-2.98, 2.94, 12.16], [-5.2, 4.69, 12.04], [-7.61, 6.2, 12.16], [-0.5, 4.27, 12.2], [-2.72, 5.69, 12.13], [-5.09, 7.37, 12.14], [-7.16, 8.98, 12.19], [2.02, 5.27, 12.15], [-0.14, 6.87, 12.14], [-4.16, 8.66, 14.25], [0.02, 0.02, 14.26], [0.69, 8.22, 14.25], [-7.1, 2.02, 14.24], [-9.3, 3.7, 14.24], [0.2, 2.74, 14.25], [-2.3, 1.54, 14.28], [-4.57, 3.22, 14.23], [-6.81, 4.8, 14.23], [2.68, 3.82, 14.28], [-2.07, 4.28, 14.26], [-4.32, 5.95, 14.27], [-6.64, 7.51, 14.26], [2.98, 6.56, 14.24], [0.48, 5.48, 14.27], [-1.82, 7.0, 14.26], [-2.56, 8.44, 16.31], [-10.2, 2.41, 16.3], [2.25, 7.98, 16.32], [-5.5, 1.93, 16.33], [-7.72, 3.5, 16.33], [1.78, 2.53, 16.32], [-0.72, 1.45, 16.34], [-3.0, 3.0, 16.35], [-5.22, 4.67, 16.29], [-7.54, 6.21, 16.35], [-0.45, 4.19, 16.34], [-2.74, 5.73, 16.34], [-5.06, 7.37, 16.34], [4.56, 6.44, 16.34], [2.06, 5.27, 16.34], [-0.25, 6.95, 16.3], [-0.96, 8.24, 11.16]], "top_of_the_easiest_route_A": [[-9.6, 2.37, 20.7], [1.36, 2.37, 20.7], [-6.78, 2.48, 20.73], [-7.78, 4.97, 20.73], [3.18, 4.98, 20.74], [-4.1, 2.36, 20.73], [-5.05, 4.92, 20.72], [-5.85, 7.53, 20.72], [4.89, 7.47, 20.71], [-1.38, 2.41, 20.74], [-2.33, 5.04, 20.72], [-3.19, 7.56, 20.73], [0.4, 4.86, 20.71], [-0.48, 7.5, 20.7], [2.23, 7.55, 20.7], [-4.12, 8.64, 18.44], [-11.72, 2.64, 18.4], [0.66, 8.27, 18.49], [-7.13, 1.98, 18.39], [-9.25, 3.71, 18.49], [0.15, 2.76, 18.44], [-2.31, 1.55, 18.52], [-4.58, 3.24, 18.42], [-6.79, 4.8, 18.42], [2.68, 3.8, 18.52], [-1.99, 4.21, 18.43], [-4.28, 6.01, 18.56], [-6.74, 7.57, 18.43], [3.0, 6.54, 18.44], [0.48, 5.59, 18.4], [-1.85, 7.04, 18.44], [-4.97, 8.9, 0.95], [0.48, 1.16, 0.95], [-2.24, 8.9, 0.95], [-8.62, 3.75, 0.94], [2.29, 3.74, 0.95], [-4.97, 1.17, 0.94], [-5.88, 3.75, 0.97], [-6.79, 6.32, 0.96], [4.11, 6.31, 0.96], [-2.25, 1.16, 0.95], [-3.16, 3.75, 0.96], [-4.06, 6.32, 0.96], [-0.43, 3.74, 0.96], [-1.33, 6.32, 0.95], [1.38, 6.31, 0.95], [-5.88, 7.6, 3.18], [5.02, 7.6, 3.17], [-3.16, 7.61, 3.17], [-9.52, 2.46, 3.18], [1.39, 2.45, 3.17], [-0.43, 7.6, 3.18], [-6.8, 2.46, 3.17], [-7.71, 5.03, 3.17], [3.21, 5.03, 3.18], [2.3, 7.6, 3.17], [-4.07, 2.46, 3.18], [-4.98, 5.03, 3.18], [-1.34, 2.45, 3.18], [-2.25, 5.03, 3.18], [0.48, 5.03, 3.17], [-6.8, 6.32, 5.4], [4.11, 6.31, 5.4], [-4.07, 6.32, 5.41], [-4.98, 8.89, 5.4], [0.48, 1.16, 5.4], [-1.34, 6.31, 5.4], [-2.25, 8.89, 5.41], [-8.62, 3.74, 5.4], [2.3, 3.74, 5.39], [1.38, 6.31, 5.4], [-4.98, 1.17, 5.4], [-5.89, 3.74, 5.4], [-2.25, 1.17, 5.39], [-3.16, 3.75, 5.4], [-0.44, 3.74, 5.4], [-7.71, 5.03, 7.62], [3.2, 5.02, 7.61], [-4.98, 5.04, 7.62], [-5.89, 7.6, 7.64], [5.01, 7.59, 7.62], [-2.26, 5.03, 7.63], [-3.16, 7.61, 7.64], [-9.52, 2.45, 7.63], [1.39, 2.45, 7.61], [0.47, 5.01, 7.62], [-0.44, 7.6, 7.63], [-6.8, 2.46, 7.6], [2.28, 7.6, 7.61], [-4.07, 2.46, 7.62], [-1.35, 2.45, 7.61], [-8.66, 3.74, 9.85], [2.33, 3.76, 9.85], [-5.92, 3.71, 9.82], [-6.75, 6.34, 9.87], [4.0, 6.3, 9.84], [-3.17, 3.8, 9.86], [-4.08, 6.31, 9.88], [-4.99, 8.86, 9.87], [0.48, 1.15, 9.81], [-0.43, 3.64, 9.84], [-1.37, 6.29, 9.86], [-2.19, 8.98, 9.85], [1.35, 6.28, 9.82], [-4.97, 1.12, 9.83], [-2.25, 1.21, 9.84], [-2.62, 8.35, 12.15], [-10.23, 2.44, 12.09], [2.15, 7.85, 11.92], [-5.55, 1.97, 12.14], [-7.66, 3.47, 12.14], [1.74, 2.52, 12.03], [-0.6, 1.44, 12.1], [-2.99, 2.96, 12.15], [-5.21, 4.68, 12.04], [-7.6, 6.21, 12.17], [-0.5, 4.26, 12.19], [-2.72, 5.68, 12.13], [-5.09, 7.37, 12.13], [-7.14, 8.96, 12.17], [2.03, 5.26, 12.15], [-0.24, 6.91, 12.1], [-4.16, 8.66, 14.25], [0.02, 0.03, 14.25], [0.67, 8.22, 14.24], [-7.1, 2.02, 14.22], [-9.3, 3.7, 14.24], [0.21, 2.74, 14.25], [-2.3, 1.58, 14.37], [-4.57, 3.21, 14.23], [-6.82, 4.8, 14.23], [2.68, 3.82, 14.28], [-2.07, 4.28, 14.26], [-4.32, 5.95, 14.27], [-6.63, 7.51, 14.26], [2.97, 6.57, 14.24], [0.48, 5.5, 14.26], [-1.82, 7.01, 14.25], [-2.56, 8.45, 16.31], [-10.2, 2.41, 16.3], [2.24, 7.98, 16.33], [-5.5, 1.93, 16.33], [-7.72, 3.5, 16.33], [1.78, 2.54, 16.32], [-0.7, 1.45, 16.36], [-3.01, 3.02, 16.37], [-5.22, 4.68, 16.29], [-7.54, 6.22, 16.35], [-0.45, 4.2, 16.34], [-2.74, 5.73, 16.34], [-5.06, 7.37, 16.34], [4.56, 6.44, 16.34], [2.06, 5.28, 16.34], [-0.25, 6.95, 16.3], [-2.11, 0.96, 12.76]]}, "run_times": ["search for forms and paths on the learned potential PET-MAD, 19 runs (128 to 155 atoms): 3 to 852 s each on 8 vCPUs (AMD EPYC, Intel Xeon).", "search for forms and paths on the learned potential PET-MAD (155 atoms): 7,094 s on 16 vCPUs (AMD EPYC).", "force constants on the learned potential PET-MAD, from which DFT's optimiser starts, 20 runs (154 to 155 atoms): 62 to 263 s each on 8 vCPUs (AMD EPYC, Intel Xeon).", "r²SCAN relaxations of forms, paths and saddles in the DFT code, 23 runs (154 to 155 atoms): 13 to 122 s each on one H100.", "r²SCAN single point, with a search for lower electronic states, in the DFT code, 14 runs (154 to 155 atoms): 61 to 71 s each on one H100.", "PBEsol stresses of the perfect crystal, for its lattice, in the DFT code (1 atoms): 5 s on 16 vCPUs (AMD EPYC).", "PBEsol single point, with a search for lower electronic states, in the DFT code, 6 runs (154 to 155 atoms): 30 to 36 s each on one H100.", "RPBE stresses of the perfect crystal, for its lattice, in the DFT code (1 atoms): 4 s on 16 vCPUs (AMD EPYC).", "RPBE single point, with a search for lower electronic states, in the DFT code, 6 runs (154 to 155 atoms): 33 to 39 s each on one H100.", "r²SCAN relaxations of forms, paths and saddles in the DFT code, 5 runs (128 to 129 atoms): 92 to 559 s each on 8 vCPUs (AMD EPYC).", "r²SCAN single point, with a search for lower electronic states, in the DFT code, 2 runs (128 atoms): 387 to 476 s each on 16 vCPUs (AMD EPYC).", "PBEsol single point, with a search for lower electronic states, in the DFT code, 3 runs (128 to 129 atoms): 30 to 31 s each on one H200.", "RPBE single point, with a search for lower electronic states, in the DFT code, 3 runs (128 to 129 atoms): 20 to 23 s each on one H200.", "r²SCAN single point, with a search for lower electronic states, in the DFT code, 2 runs (129 atoms): 32 to 33 s each on one H200.", "PBEsol single point, with a search for lower electronic states, in the DFT code (128 atoms): 217 s on 16 vCPUs (AMD EPYC).", "RPBE single point, with a search for lower electronic states, in the DFT code (128 atoms): 160 s on 16 vCPUs (AMD EPYC)."]}